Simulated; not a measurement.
{"material": "amorphous Ge₂₀Te₈₀", "family": "chalcogenide glasses", "design": {"Ge": 20, "As": 0, "Sb": 0, "Si": 0, "Ga": 0, "chalcogens": {"Te": 100}}, "nominal_atomic_percent": {"Ge": 20, "Te": 80.0}, "method": "One small cell of this glass, which a learned potential quenched from the melt. r²SCAN-D3 in the DFT code relaxed the atoms without spin, in a cell whose volume the potential had set, and HSE06 was run on the result. A gap lies between a cell's highest filled and lowest empty levels at Γ. The gap without tail states leaves about four orbitals per hundred atoms out of each band. The formation energy is from the elements' crystals, with no correction. The quench is many orders of magnitude faster than any real melt's, and the glass has no hydrogen or pores, so a deposited film may be denser or lighter. This composition may crystallise or unmix when it is really melted. In tests r²SCAN-D3 lowered the potential's resting cells by 20 to 75 meV/atom, so the potential's structures are approximate.", "check_against_measurements": "None of these values has been checked against measurements.", "atoms_in_the_cell": {"Ge": 16, "Te": 64}, "shows_crystalline_order": false, "formation_energy_ev_per_atom": 0.067, "r2scan_gap_ev": 0.294, "r2scan_gap_without_tail_states_ev": 0.961, "hse06_gap_ev": 0.513, "hse06_gap_without_tail_states_ev": 1.298, "relaxation": {"converged": true, "steps": 33, "energy_change_ev": -3.967, "largest_force_left_ev_per_angstrom": 0.054}, "structure_from_the_learned_potential": {"cubic_cell_side_angstrom": 14.225, "positions_angstrom": {"Ge": [[3.621, 10.145, 8.864], [13.39, 6.782, 4.363], [1.281, 4.759, 0.385], [10.911, 3.559, 3.23], [5.871, 0.42, 11.972], [11.276, 0.605, 6.086], [2.696, 8.0, 13.128], [10.66, 13.345, 0.176], [8.164, 4.779, 5.843], [5.769, 7.04, 4.089], [9.796, 11.303, 13.214], [14.118, 9.79, 10.983], [13.849, 6.356, 11.907], [7.522, 13.42, 5.674], [9.769, 1.84, 7.627], [4.156, 11.125, 11.082]], "Te": [[11.58, 2.971, 0.727], [6.338, 7.814, 1.65], [3.301, 6.33, 0.862], [12.827, 7.255, 6.884], [8.453, 3.031, 3.854], [8.538, 6.849, 10.809], [2.59, 6.717, 6.918], [1.017, 9.971, 13.452], [10.923, 9.102, 14.092], [12.317, 0.502, 12.839], [10.29, 4.624, 13.087], [14.2, 8.934, 3.083], [7.291, 11.222, 13.93], [4.953, 9.112, 12.57], [0.912, 3.172, 2.4], [6.724, 4.885, 10.166], [9.937, 13.09, 4.729], [12.652, 2.265, 4.67], [2.057, 6.684, 10.973], [13.152, 13.414, 7.231], [4.583, 2.125, 10.456], [7.308, 0.959, 7.583], [5.789, 4.344, 6.876], [6.072, 4.186, 13.064], [12.195, 7.965, 10.764], [13.255, 3.846, 11.499], [6.013, 13.858, 3.571], [11.111, 6.149, 3.216], [11.456, 9.604, 6.214], [2.238, 4.235, 8.213], [7.43, 9.049, 9.539], [4.557, 0.197, 14.223], [10.097, 4.42, 7.537], [5.022, 2.679, 1.082], [1.446, 3.063, 12.605], [13.673, 10.82, 5.084], [12.693, 12.058, 11.082], [1.866, 13.337, 4.508], [3.874, 1.085, 4.532], [4.917, 4.549, 4.208], [12.337, 12.82, 2.134], [7.993, 7.365, 5.4], [6.876, 11.044, 6.55], [4.545, 10.098, 2.335], [3.791, 8.679, 4.633], [13.44, 1.338, 8.999], [10.092, 11.237, 10.62], [8.037, 5.441, 0.41], [2.195, 12.82, 11.673], [8.354, 1.191, 12.353], [13.723, 4.444, 8.084], [1.059, 10.005, 8.588], [0.168, 13.84, 0.612], [4.329, 11.895, 7.042], [8.235, 11.506, 2.322], [6.369, 12.424, 10.684], [2.249, 12.196, 2.055], [10.792, 1.303, 9.953], [8.669, 0.757, 0.833], [10.161, 9.483, 2.484], [13.647, 6.598, 0.287], [1.219, 5.133, 4.367], [4.909, 7.89, 8.497], [2.752, 0.255, 9.523]]}}, "structure_relaxed_by_dft": {"cubic_cell_side_angstrom": 14.225, "positions_angstrom": {"Ge": [[3.731, 10.153, 8.749], [13.525, 6.661, 4.372], [1.362, 4.053, 0.411], [10.947, 3.443, 3.302], [5.833, 0.432, 12.141], [10.863, 0.493, 6.016], [2.794, 7.964, 13.522], [10.744, 13.26, 0.433], [8.161, 4.881, 5.533], [5.946, 7.011, 3.427], [9.938, 11.262, 13.397], [0.026, 9.898, 11.216], [0.018, 6.194, 11.856], [7.212, 13.608, 5.873], [9.621, 1.912, 7.616], [4.362, 11.093, 10.941]], "Te": [[11.642, 3.107, 0.627], [6.415, 7.38, 0.829], [3.891, 4.698, 0.595], [12.947, 7.294, 6.874], [8.371, 3.161, 3.554], [8.721, 7.441, 10.911], [2.59, 7.264, 6.557], [1.208, 10.122, 13.505], [11.04, 9.082, 0.053], [12.184, 0.67, 13.22], [10.137, 5.112, 13.589], [13.935, 8.983, 3.14], [7.416, 11.185, 13.978], [5.0, 8.915, 12.215], [0.743, 2.872, 2.64], [7.878, 4.938, 10.144], [9.337, 13.44, 4.364], [12.549, 1.896, 4.637], [2.48, 6.525, 11.051], [12.163, 13.027, 7.544], [4.688, 2.17, 10.51], [7.251, 0.94, 7.95], [5.805, 4.398, 6.542], [5.971, 4.833, 12.102], [12.483, 7.957, 11.041], [13.248, 3.808, 11.399], [5.34, 0.118, 4.169], [11.309, 6.004, 3.173], [11.043, 10.462, 6.148], [2.015, 5.234, 8.31], [7.675, 9.279, 9.069], [4.009, 0.241, 14.044], [10.01, 4.488, 7.294], [4.836, 2.204, 1.557], [1.265, 2.628, 12.438], [13.703, 10.415, 5.471], [12.955, 12.231, 11.163], [1.354, 13.823, 5.413], [3.524, 1.434, 5.701], [4.924, 4.614, 3.941], [12.442, 12.515, 2.255], [8.061, 7.392, 4.874], [6.693, 11.099, 6.437], [4.252, 9.438, 1.243], [4.238, 8.891, 4.013], [13.221, 1.161, 8.904], [10.314, 11.451, 10.827], [7.593, 4.67, 0.298], [2.383, 12.726, 11.492], [8.176, 1.367, 12.824], [13.484, 4.78, 7.71], [1.163, 9.62, 8.824], [0.296, 14.161, 1.076], [3.959, 11.657, 6.624], [7.869, 10.676, 2.514], [6.589, 12.447, 10.893], [1.987, 12.859, 2.936], [10.731, 1.696, 9.942], [8.608, 0.419, 1.182], [10.584, 9.914, 2.704], [0.088, 6.332, 0.256], [1.458, 5.18, 4.113], [5.194, 8.041, 8.12], [3.241, 0.077, 9.285]]}}, "run_times": ["a learned potential's quench at 0.5 K/ps in LAMMPS, 4 melts to a run, 4 runs (400 atoms): 4,425 to 6,934 s each on 4 vCPUs (AMD EPYC, Intel Xeon).", "a learned potential's quench of 6 small cells in LAMMPS (80 atoms): 239 s on 4 vCPUs (AMD EPYC).", "r²SCAN-D3 relaxation, 6 runs (80 atoms): 156 to 658 s each on 16 vCPUs (AMD EPYC, Intel Xeon).", "r²SCAN-D3 single point, 6 runs (80 atoms): 8 to 53 s each on 16 vCPUs (AMD EPYC, Intel Xeon).", "HSE06 single point, 6 runs (80 atoms): 32 to 57 s each on 16 vCPUs (AMD EPYC, Intel Xeon)."]}